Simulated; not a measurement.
{"material": "P4/mbm Nb₃B₂(100) on P2₁/c La₂SiO₅(010)", "family": "metals on semiconductors and insulators", "design": {"substrate": "La2SiO5", "film": "Nb3B2", "fit": 1}, "method": "One abrupt interface between two stoichiometric slabs in vacuum, at 0 K, with the film strained to the substrate. Indices are on the axes of each space group's standard setting. Each crystal was relaxed beforehand in r²SCAN+rVV10 in VASP. The learned potential PET-MAD ranked its faces and endings, and with D3 chose the arrangement, and but for magnetic metals and some other magnets set the film's thinning and inner displacements and each slab's far face, which DFT holds as they are. r²SCAN+rVV10 in our DFT code (PAW, 480 eV, dipole correction) relaxed up to 6 Å on each side of the interface, and the same atoms of each slab alone, for up to three pairs of endings. The values are those of the pair with the highest work of separation less the cost of its two cuts, which is the potential's less what the bare slabs gain in DFT. Band edges are those of the unstrained bulk crystals in HSE06, plus any spin–orbit shift from r²SCAN in VASP, lined up by the atoms' potentials in each slab's middle, and followed to the interface along any field there.", "check_against_measurements": {"summary": "The barriers were compared with published measurements on 249 pairs, whatever face was measured and with a pair's two barriers related by its measured gap, and were 0.45 eV off for electrons and 0.53 for holes (root mean square), with the largest misses on wide gaps. Their differences between two substrates under one metal beat predicting none, though for electrons only narrowly without the gaps of over 5 eV, but those between two metals on one substrate didn't: they were 0.44 eV off against 0.38, though 70% of those measured at 0.2 eV or more had the right sign. The works were compared with those of 62 pairs, mostly from liquid drops on ceramics or glass and then raised by 28% (the median by which the solid metals' calculated surface energies exceed their liquids' measured surface tensions), and were 0.76 J/m² too high on average, most of all on nitrides, SiC and diamond, and their differences were worse than predicting none (1.04 against 0.54 J/m²). The dipole is unchecked. Where two metals' barriers were calculated to differ by 0.65 eV or more, the measured difference was typically a third of that, so a ranking of metals is the calculation's, and may not hold in real contacts. The 25 electron barriers that were calculated at 0.6 eV or less, with 1.5 eV or more for holes, were 0.5 eV too low on average. About a fifth of the library was added after this comparison: most of its magnets, ordered alloys and semimetals, every crystal of over 24 atoms, and those with Pr, Nd or a noble gas. Eleven electron barriers with those metals, seven of them Cr's, were then 0.77 eV off, or 0.43 without Cr on BN, which was 2.2 eV too low. Three more were stopped unfinished.", "properties": {"electron barrier": {"bar": "missed, with an error in a change of substrate of 0.63 eV, against a bar of 0.40 and 1.31 for predicting no change", "least_change_taken_as_resolved": "0.65 eV"}, "hole barrier": {"bar": "missed, with an error in a change of substrate of 0.80 eV, against a bar of 0.40 and 1.71 for predicting no change", "least_change_taken_as_resolved": "0.8 eV"}}, "failed": {"a barrier's change between two metals on one substrate": "an error of 0.44 eV, against a bar of 0.40 and 0.38 for predicting no change", "work of separation": "an error in a change of 1.04 J/m², against a bar of 0.45 and 0.54 for predicting no change"}}, "known_limit": "Against measurements of liquid metals on crystals with a gap, this method's works of separation did worse than predicting no change. They are those of ideal, clean faces, and can be many times the measured ones, above all on diamond, SiC and nitrides.", "warnings": ["Only those faces of La₂SiO₅ that have small cells were tried, so it may have one of lower energy.", "Nothing tests how far the two crystals would react in time, or whether this interface could be grown. Other faces, endings or oxygen contents can give very different values."], "substrate": {"formula": "La2SiO5", "space_group": "P2_1/c", "lattice_lengths_A": [9.279, 7.502, 7.012], "face": "(010)", "cells_in_the_ending": 1, "outer_planes_before_relaxing": "O, La₂O₂ at 0.8 Å, SiO at 1.3 Å, O at 1.6 Å", "on_the_relaxed_bare_face": "each element's outermost atom lies at a depth of 0.0 Å for O, 0.9 Å for La and 1.2 Å for Si", "hse06_gap_eV": 6.24, "r2scan_rvv10_gap_without_spin_orbit_coupling_eV": 5.07, "spin_orbit_coupling_included": true, "bare_ionisation_energy_eV": 6.88, "bare_electron_affinity_eV": 0.64}, "film": {"formula": "Nb3B2", "space_group": "P4/mbm", "lattice_lengths_A": [6.195, 6.195, 3.289], "face": "(100)", "cells_in_the_ending": 1, "outer_planes_before_relaxing": "Nb, B at 0.5 Å, Nb at 1.1 Å, B at 1.8 Å", "on_the_relaxed_bare_face": "each element's outermost atom lies at a depth of 0.0 Å for Nb and 0.5 Å for B", "note": "The lattice lengths are the unstrained crystal's, and the bare levels the strained film's.", "bare_work_function_eV": 4.01}, "fit": "3 cells of Nb₃B₂(100) on 1 of La₂SiO₅(010), with [01-1] along [001], in 61.7 Å² and 140 atoms; the film is strained by +3.8% and −2.9% in the plane and +0.3% along its normal", "values": {"electron_barrier_eV": 1.73, "hole_barrier_eV": 4.51, "work_of_separation_J_per_m2": 1.63, "shortest_distance_across_A": 2.12, "interface_dipole_eV": 1.64}, "standard_errors": {}, "definitions": {"electron_barrier_eV": "The substrate's conduction edge less the Fermi level.", "hole_barrier_eV": "The Fermi level less the substrate's valence edge.", "work_of_separation_J_per_m2": "The energy to part the interface into two relaxed slabs, with the film still strained.", "shortest_distance_across_A": "The shortest distance between an atom of the substrate and one of the film.", "interface_dipole_eV": "How far joining raises the film's levels against the substrate's, from where a common vacuum level puts them."}, "search": ["the learned potential PET-MAD, with D3's dispersion, relaxed 48 placings of 3 pairs of endings, and has a work of separation of 1.74 J/m² for this one", "La₂SiO₅ ends, before relaxing and in one cell of its face, in O, La₂O₂ at 0.8 Å, SiO at 1.3 Å, O at 1.6 Å", "Nb₃B₂ ends, before relaxing and in one cell of its face, in Nb, B at 0.5 Å, Nb at 1.1 Å, B at 1.8 Å"], "other_endings": ["in the same DFT with Nb₃B₂ ending in Nb, B at 0.7 Å, Nb at 1.1 Å, Nb at 2.0 Å, which ranks 0.16 J/m² behind: electron barrier 1.91 eV, hole barrier 4.33 eV, dipole +0.97 eV and work of separation 1.77 J/m², with a bare work function of 3.52 eV for Nb₃B₂ and Nb–O nearest across (its joined cell's furthest atom, of O, moved 0.42 Å)", "in the same DFT with Nb₃B₂ ending in B, Nb at 0.5 Å, Nb at 1.3 Å, B at 1.8 Å, which ranks 0.46 J/m² behind: electron barrier 1.96 eV, hole barrier 4.28 eV, dipole +1.96 eV and work of separation 1.46 J/m², with a bare work function of 4.56 eV for Nb₃B₂ and Nb–O nearest across (its joined cell's furthest atom, of La, moved 0.64 Å)"], "bonding": "shortest distance across 2.12 Å (Nb–O, the film's atom first); contacts within 1.17 times their covalent radii and 0.7 Å of both atoms' shortest: Nb–O 6.5 per nm² at 2.12–2.65 Å, B–La 3.2 per nm² at 3.06–3.18 Å, Nb–La 3.2 per nm² at 3.32–3.46 Å", "structure": {"cell_A": [[7.012, 0.0, 0.0], [-2.962, 8.794, 0.0], [0.0, 0.0, 44.8]], "symbols": "O La O O La Si O O O O Si La O O La O O La O O La Si O O O O Si La O O La O O La O O La Si O O O O Si La O O La O O La O O La Si O O O O Si La O O La O O La O O La Si O O O O Si La O O La O Nb B Nb B Nb Nb B Nb B Nb Nb B Nb B Nb Nb B Nb B Nb Nb B Nb B Nb Nb B Nb B Nb Nb B Nb B Nb Nb B Nb B Nb Nb B Nb B Nb Nb B Nb B Nb Nb B Nb B Nb Nb B Nb B Nb", "substrate_atoms": 80, "positions_from_the_learned_potential_A": [[-0.28, 3.74, 6.9], [0.92, 5.48, 7.95], [-0.18, 1.08, 7.69], [1.03, 7.81, 7.7], [-1.1, 8.63, 7.74], [-0.38, 2.65, 8.05], [-1.25, 6.3, 8.13], [3.27, 5.42, 8.48], [0.81, 3.13, 9.11], [5.29, 2.62, 9.05], [4.55, 6.11, 9.2], [5.16, 0.14, 9.38], [2.8, 0.94, 9.5], [4.35, 7.7, 9.61], [3.1, 3.39, 9.89], [4.91, 5.21, 10.5], [1.33, 5.25, 10.54], [-0.47, 3.4, 11.26], [0.95, 7.77, 11.4], [6.35, 1.0, 11.42], [1.57, 0.08, 11.44], [1.12, 6.2, 11.82], [1.72, 2.57, 11.87], [4.19, 3.19, 12.14], [-0.13, 5.59, 12.68], [2.35, 6.22, 12.93], [2.91, 2.63, 12.98], [2.44, 8.69, 13.33], [-2.3, 7.8, 13.34], [3.11, 1.05, 13.39], [4.55, 5.37, 13.55], [2.68, 3.58, 14.25], [-0.83, 3.58, 14.29], [1.04, 5.37, 14.99], [6.62, 1.05, 15.15], [1.2, 7.8, 15.2], [-1.06, 8.69, 15.21], [-0.59, 2.63, 15.56], [-1.16, 6.22, 15.62], [3.38, 5.59, 15.87], [0.67, 3.2, 16.43], [5.21, 2.58, 16.68], [4.64, 6.17, 16.73], [5.11, 0.1, 17.08], [2.85, 0.99, 17.1], [-2.57, 7.74, 17.14], [3.01, 3.42, 17.3], [4.88, 5.21, 18.0], [1.37, 5.21, 18.04], [-0.5, 3.42, 18.74], [0.94, 7.74, 18.9], [6.35, 0.99, 18.95], [1.61, 0.1, 18.96], [1.13, 6.17, 19.31], [1.7, 2.58, 19.37], [4.18, 3.2, 19.62], [-0.11, 5.52, 20.2], [2.32, 6.28, 20.45], [2.91, 2.65, 20.46], [2.47, 8.78, 20.95], [-2.32, 7.84, 20.88], [3.11, 1.13, 20.99], [4.52, 5.45, 20.94], [2.65, 3.71, 21.63], [5.54, 3.53, 22.46], [1.0, 5.46, 22.49], [-0.32, 1.11, 22.74], [1.24, 7.84, 22.85], [-1.07, 8.74, 22.82], [-0.53, 2.6, 23.44], [-1.19, 6.29, 22.96], [3.35, 5.65, 23.35], [0.87, 3.35, 23.7], [5.51, 2.25, 24.74], [4.68, 6.18, 24.1], [2.21, 8.7, 24.93], [2.81, 1.12, 24.67], [-2.51, 7.72, 24.61], [3.43, 3.2, 23.95], [5.08, 5.23, 25.36], [5.02, 0.13, 37.9], [-1.33, 5.19, 37.4], [3.34, 6.44, 37.07], [1.18, 7.54, 36.21], [-1.18, 6.93, 35.82], [3.01, 8.41, 34.96], [3.92, 6.13, 34.52], [0.51, 7.89, 33.85], [2.74, 6.73, 33.2], [-1.99, 7.38, 32.75], [5.15, 0.05, 31.87], [-1.44, 5.26, 31.42], [3.33, 6.43, 30.78], [1.09, 7.6, 30.12], [-1.17, 6.94, 29.67], [2.97, 8.43, 28.82], [3.95, 6.14, 28.42], [0.49, 7.85, 27.65], [2.77, 6.73, 27.21], [-2.14, 7.46, 26.71], [-0.64, 3.06, 37.9], [0.02, 8.12, 37.4], [0.65, 0.58, 37.07], [5.49, 1.68, 36.21], [3.13, 1.07, 35.82], [0.31, 2.54, 34.96], [1.22, 0.27, 34.52], [4.82, 2.03, 33.85], [0.04, 0.87, 33.2], [2.32, 1.52, 32.75], [-0.51, 2.98, 31.87], [-0.1, 8.2, 31.42], [0.63, 0.57, 30.78], [5.4, 1.75, 30.09], [3.14, 1.08, 29.66], [0.3, 2.55, 28.78], [1.29, 0.23, 28.4], [4.87, 2.08, 27.51], [0.14, 0.8, 27.21], [2.27, 1.52, 26.63], [0.71, 5.99, 37.9], [4.33, 2.26, 37.4], [2.0, 3.51, 37.07], [-0.17, 4.61, 36.21], [4.48, 4.0, 35.82], [1.66, 5.48, 34.96], [2.57, 3.2, 34.52], [-0.84, 4.96, 33.85], [1.39, 3.8, 33.2], [3.67, 4.45, 32.75], [0.84, 5.92, 31.87], [4.22, 2.34, 31.41], [1.98, 3.49, 30.78], [-0.27, 4.66, 30.09], [4.49, 4.01, 29.65], [1.63, 5.46, 28.82], [2.65, 3.13, 28.39], [-0.8, 4.96, 27.51], [1.52, 3.7, 27.17], [3.54, 4.58, 26.79]], "relaxed_positions_A": [[-0.28, 3.74, 6.9], [0.92, 5.48, 7.95], [-0.18, 1.08, 7.69], [1.03, 7.81, 7.7], [-1.1, 8.63, 7.74], [-0.38, 2.65, 8.05], [-1.25, 6.3, 8.13], [3.27, 5.42, 8.48], [0.81, 3.13, 9.11], [5.29, 2.62, 9.05], [4.55, 6.11, 9.2], [5.16, 0.14, 9.38], [2.8, 0.94, 9.5], [4.35, 7.7, 9.61], [3.1, 3.39, 9.89], [4.91, 5.21, 10.5], [1.33, 5.25, 10.54], [-0.47, 3.4, 11.26], [0.95, 7.77, 11.4], [6.35, 1.0, 11.42], [1.57, 0.08, 11.44], [1.12, 6.2, 11.82], [1.72, 2.57, 11.87], [4.19, 3.19, 12.14], [-0.13, 5.59, 12.68], [2.35, 6.22, 12.93], [2.91, 2.63, 12.98], [2.44, 8.69, 13.33], [-2.3, 7.8, 13.34], [3.11, 1.05, 13.39], [4.55, 5.37, 13.55], [2.68, 3.58, 14.25], [-0.83, 3.58, 14.29], [1.04, 5.37, 14.99], [6.62, 1.05, 15.15], [1.2, 7.8, 15.2], [-1.06, 8.69, 15.21], [-0.59, 2.63, 15.56], [-1.16, 6.22, 15.62], [3.38, 5.59, 15.87], [0.67, 3.2, 16.43], [5.21, 2.58, 16.68], [4.64, 6.17, 16.73], [5.11, 0.1, 17.08], [2.85, 0.99, 17.1], [-2.57, 7.74, 17.14], [3.01, 3.42, 17.3], [4.88, 5.21, 18.0], [1.37, 5.21, 18.04], [-0.5, 3.42, 18.74], [0.94, 7.74, 18.9], [6.35, 0.99, 18.95], [1.61, 0.1, 18.96], [1.13, 6.17, 19.31], [1.7, 2.58, 19.37], [4.18, 3.2, 19.62], [-0.11, 5.5, 20.18], [2.32, 6.28, 20.45], [2.91, 2.65, 20.47], [2.48, 8.76, 20.97], [-2.28, 7.82, 20.84], [3.12, 1.13, 21.02], [4.52, 5.44, 20.97], [2.66, 3.72, 21.63], [5.67, 3.61, 22.29], [0.98, 5.45, 22.51], [-0.14, 1.21, 22.47], [1.24, 7.88, 22.88], [-1.06, 8.74, 22.87], [-0.46, 2.61, 23.26], [-1.21, 6.31, 23.03], [3.31, 5.68, 23.29], [0.9, 3.37, 23.7], [5.54, 2.15, 24.47], [4.61, 6.17, 24.12], [2.11, 8.7, 25.04], [2.79, 1.15, 24.75], [-2.59, 7.69, 24.68], [3.47, 3.2, 23.95], [4.89, 5.09, 25.3], [4.95, 0.2, 38.03], [-1.4, 5.25, 37.54], [3.27, 6.51, 37.2], [1.11, 7.61, 36.35], [-1.25, 7.0, 35.95], [2.94, 8.47, 35.1], [3.85, 6.2, 34.65], [0.44, 7.96, 33.98], [2.67, 6.8, 33.34], [-2.06, 7.45, 32.89], [5.08, 0.12, 32.01], [-1.51, 5.32, 31.54], [3.27, 6.49, 30.92], [1.04, 7.66, 30.24], [-1.22, 7.0, 29.79], [2.91, 8.49, 28.94], [3.92, 6.17, 28.56], [0.43, 7.89, 27.79], [2.74, 6.76, 27.33], [-2.2, 7.52, 26.81], [-0.71, 3.13, 38.03], [-0.05, 8.19, 37.54], [0.58, 0.65, 37.2], [5.42, 1.75, 36.35], [3.06, 1.14, 35.95], [0.24, 2.61, 35.1], [1.15, 0.33, 34.65], [4.75, 2.1, 33.98], [-0.03, 0.93, 33.34], [2.25, 1.58, 32.89], [-0.58, 3.05, 32.01], [-0.16, 8.26, 31.55], [0.57, 0.64, 30.91], [5.34, 1.81, 30.21], [3.1, 1.13, 29.78], [0.23, 2.61, 28.9], [1.23, 0.29, 28.53], [4.82, 2.11, 27.7], [0.08, 0.86, 27.31], [2.22, 1.57, 26.74], [0.64, 6.06, 38.03], [4.26, 2.32, 37.54], [1.92, 3.58, 37.2], [-0.24, 4.68, 36.35], [4.41, 4.07, 35.95], [1.59, 5.54, 35.1], [2.5, 3.27, 34.65], [-0.91, 5.03, 33.98], [1.32, 3.87, 33.34], [3.6, 4.51, 32.89], [0.77, 5.98, 32.01], [4.15, 2.4, 31.54], [1.92, 3.56, 30.9], [-0.33, 4.73, 30.21], [4.44, 4.07, 29.77], [1.55, 5.53, 28.95], [2.61, 3.17, 28.54], [-0.87, 5.05, 27.64], [1.5, 3.74, 27.32], [3.53, 4.61, 26.92]], "largest_force_eV_per_A": 0.094}, "run_times": ["structure search with the learned potential PET-MAD and D3 (140 atoms): 473 s on 16 vCPUs (AMD EPYC).", "r²SCAN+rVV10 potentials and edges of a bulk crystal in our DFT code (32 atoms): 19 s on 16 vCPUs (Intel Xeon).", "HSE06 band edges of a bulk crystal in our DFT code (32 atoms): 12 s on 60 vCPUs (AMD EPYC).", "r²SCAN+rVV10 relaxation of a slab in our DFT code, 7 runs (60 to 140 atoms): 53 to 841 s each on 16 vCPUs (AMD EPYC, Intel Xeon).", "r²SCAN+rVV10 single point of a slab in our DFT code, 7 runs (60 to 140 atoms): 48 to 365 s each on 16 vCPUs (AMD EPYC)."]}